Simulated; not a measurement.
{"material": "Pnma LaLuO₃(111) on P6₃mc AlN(10-10)", "family": "junctions of semiconductors and insulators", "design": {"substrate": "AlN", "film": "LaLuO3", "fit": 1}, "method": "One abrupt interface between two stoichiometric slabs in vacuum, at 0 K, with the film strained to the substrate. Indices are on the axes of each space group's standard setting. Each crystal was relaxed beforehand in r²SCAN+rVV10 in VASP. The learned potential PET-MAD ranked its faces and endings, and with D3 chose the arrangement, and but for magnetic metals and some other magnets set the film's thinning and inner displacements and each slab's far face, which DFT holds as they are. r²SCAN+rVV10 in our DFT code (PAW, 480 eV, dipole correction) relaxed up to 6 Å on each side of the interface, and the same atoms of each slab alone, for up to three pairs of endings. The values are those of the pair with the highest work of separation less the cost of its two cuts, which is the potential's less what the bare slabs gain in DFT. Band edges are those of the unstrained bulk crystals in HSE06, plus any spin–orbit shift from r²SCAN in VASP, lined up by the atoms' potentials in each slab's middle, and followed to the interface along any field there.", "check_against_measurements": {"summary": "The valence offsets were compared with published measurements on 103 pairs, whatever face was measured, and the conduction offsets on 40, many of them derived from measured gaps. They were 0.91 and 0.93 eV off (root mean square). Half of the valence offsets were within 0.38 eV, but 19 missed by over 1 eV, and the worst by 3.9 eV. Sorted afterwards, those with a face that is said to be made neutral by a partly filled plane, or with a warning of a field, did no better than predicting no change, and those with a gap of over 6 eV were about 1.2 eV off. The work and the dipole are unchecked. About a fifth of the library was added after this comparison: most of its magnets, ordered alloys and semimetals, every crystal of over 24 atoms, and those with Pr, Nd or a noble gas.", "properties": {"valence offset": {"bar": "missed, with a mean error in a change of 0.92 eV, against a bar of 0.35 and 1.76 for predicting no change", "least_change_taken_as_resolved": "0.95 eV"}, "conduction offset": {"bar": "missed, with a mean error in a change of 0.70 eV, against a bar of 0.35 and 1.42 for predicting no change", "least_change_taken_as_resolved": "0.95 eV"}}}, "known_limit": "Where our DFT code holds a lanthanide's 4f shell in the core, it uses pslibrary's PAW files with an added f projector. That projector was set by agreement with VASP, so a repeat in VASP isn't wholly independent.", "warnings": ["The 4f electrons of Lu are held in the core, as for a trivalent atom, by pslibrary's PAW files with an added f projector that was set by agreement with VASP.", "Nothing tests how far the two crystals would react in time, or whether this interface could be grown. Other faces, endings or oxygen contents can give very different values."], "caution": "Some of these results are doubtful; see the notes after them.", "substrate": {"formula": "AlN", "space_group": "P6_3mc", "lattice_lengths_A": [3.102, 3.102, 4.972], "face": "(10-10)", "cells_in_the_ending": 1, "outer_planes_before_relaxing": "AlN, AlN at 0.9 Å, AlN at 2.7 Å", "on_the_relaxed_bare_face": "each element's outermost atom lies at a depth of 0.0 Å for N and 0.2 Å for Al", "hse06_gap_eV": 5.64, "r2scan_rvv10_gap_without_spin_orbit_coupling_eV": 4.88, "spin_orbit_coupling_included": false, "bare_ionisation_energy_eV": 6.85, "bare_electron_affinity_eV": 1.21}, "film": {"formula": "LaLuO3", "space_group": "Pnma", "lattice_lengths_A": [5.956, 8.295, 5.778], "face": "(111)", "cells_in_the_ending": 1, "outer_planes_before_relaxing": "La, O at 0.4 Å, Lu₂O₂ at 1.0 Å, O₂ at 1.3 Å (the cut goes through a plane of La₂O, and leaves it partly filled, with La)", "on_the_relaxed_bare_face": "each element's outermost atom lies at a depth of 0.0 Å for La, 0.1 Å for O and 0.6 Å for Lu", "note": "The lattice lengths are the unstrained crystal's, and the bare levels the strained film's.", "hse06_gap_eV": 6.56, "r2scan_rvv10_gap_without_spin_orbit_coupling_eV": 5.11, "spin_orbit_coupling_included": true, "bare_ionisation_energy_eV": 5.46, "bare_electron_affinity_eV": -1.1}, "fit": "1 cell of LaLuO₃(111) on 5 of AlN(10-10), with [10-1] along [2-423], in 77.1 Å² and 240 atoms; the film is strained by +4.6% and −4.2% in the plane and +0.3% along its normal", "values": {"valence_offset_eV": -0.34, "conduction_offset_eV": 0.57, "work_of_separation_J_per_m2": 2.28, "shortest_distance_across_A": 1.75, "interface_dipole_eV": -1.74, "alignment": "straddling (type I), with the lower conduction edge in AlN and the higher valence edge in AlN"}, "standard_errors": {}, "definitions": {"valence_offset_eV": "The film's valence edge less the substrate's.", "conduction_offset_eV": "The film's conduction edge less the substrate's.", "work_of_separation_J_per_m2": "The energy to part the interface into two relaxed slabs, with the film still strained.", "shortest_distance_across_A": "The shortest distance between an atom of the substrate and one of the film.", "interface_dipole_eV": "How far joining raises the film's levels against the substrate's, from where a common vacuum level puts them."}, "search": ["the learned potential PET-MAD, with D3's dispersion, relaxed 32 placings of 2 pairs of endings, and has a work of separation of 2.35 J/m² for this one", "AlN ends, before relaxing and in one cell of its face, in AlN, AlN at 0.9 Å, AlN at 2.7 Å", "LaLuO₃ ends, before relaxing and in one cell of its face, in La, O at 0.4 Å, Lu₂O₂ at 1.0 Å, O₂ at 1.3 Å (the cut goes through a plane of La₂O, and leaves it partly filled, with La)"], "other_endings": ["in the same DFT with LaLuO₃ ending in LaO, O₂ at 0.4 Å, Lu₂O at 0.8 Å, O at 1.0 Å (the cut goes through a plane of La₂O, and leaves it partly filled, with LaO), which ranks 0.44 J/m² behind: valence offset −0.96 eV, conduction offset −0.05 eV, dipole −2.18 eV and work of separation 1.84 J/m², with a bare ionisation energy of 5.63 eV for LaLuO₃ and O–Al nearest across (its joined cell's furthest atom, of O, moved 0.89 Å)"], "bonding": "shortest distance across 1.75 Å (O–Al, the film's atom first); contacts within 1.17 times their covalent radii and 0.7 Å of both atoms' shortest: O–Al 5.2 per nm² at 1.75–1.85 Å, La–N 3.9 per nm² at 2.44–2.65 Å, Lu–N 3.9 per nm² at 2.57–2.95 Å, La–Al 1.3 per nm² at 2.82 Å, Lu–Al 1.3 per nm² at 3.06 Å", "structure": {"cell_A": [[-6.203, 4.972, 0.0], [-3.102, -9.944, 0.0], [0.0, 0.0, 50.4]], "symbols": "Al N Al N Al N Al N Al N Al N Al N Al N Al N Al N Al N Al N Al N Al N Al N Al N Al N Al N Al N Al N Al N Al N Al N Al N Al N Al N Al N Al N Al N Al N Al N Al N Al N Al N Al N Al N Al N Al N Al N Al N Al N Al N Al N Al N Al N Al N Al N Al N Al N Al N Al N Al N Al N Al N Al N Al N Al N Al N Al N Al N Al N Al N Al N Al N Al N Al N Al N Al N Al N Al N La O O O Lu Lu O O O La La O O O Lu Lu O O O La La O O O Lu Lu O O O La La O O O Lu Lu O O O La La O O O Lu Lu O O O La La O O O Lu Lu O O O La La O O O Lu Lu O O O La La O O O Lu Lu O O O La La O O O Lu Lu O O O La La O O O Lu Lu O O O La", "substrate_atoms": 140, "positions_from_the_learned_potential_A": [[-3.1, -0.13, 7.18], [-3.1, -1.88, 6.98], [-4.65, -2.47, 7.75], [-4.65, -4.37, 7.81], [-4.65, -0.02, 9.65], [-4.65, -1.91, 9.62], [-6.2, -2.48, 10.5], [-6.2, -4.39, 10.5], [-3.1, -0.01, 12.3], [-3.1, -1.91, 12.3], [-4.65, -2.49, 13.19], [-4.65, -4.39, 13.19], [-4.65, -0.01, 14.99], [-4.65, -1.91, 14.99], [-6.2, -2.49, 15.88], [-6.2, -4.39, 15.88], [-3.1, -0.01, 17.67], [-3.1, -1.91, 17.67], [-4.65, -2.49, 18.57], [-4.65, -4.39, 18.57], [-4.64, 0.0, 20.36], [-4.65, -1.9, 20.36], [-6.24, -2.48, 21.2], [-6.21, -4.37, 21.15], [-3.08, -0.02, 23.13], [-3.11, -1.92, 23.02], [-4.67, -2.65, 23.54], [-4.7, -4.41, 23.86], [-6.21, -5.11, 7.18], [-6.2, -6.86, 6.98], [-4.65, 2.5, 7.75], [-4.65, 0.6, 7.81], [-7.76, -4.99, 9.65], [-4.65, 3.06, 9.62], [-6.2, 2.49, 10.5], [-6.2, 0.59, 10.5], [-6.2, -4.98, 12.3], [-6.2, -6.88, 12.3], [-4.65, 2.48, 13.19], [-4.65, 0.58, 13.19], [-7.75, -4.98, 14.99], [-4.65, 3.07, 14.99], [-6.2, 2.48, 15.88], [-6.2, 0.58, 15.88], [-6.2, -4.98, 17.67], [-6.2, -6.88, 17.67], [-4.65, 2.48, 18.57], [-4.65, 0.58, 18.57], [-7.77, -4.99, 20.33], [-4.65, 3.06, 20.37], [-6.21, 2.48, 21.25], [-6.18, 0.58, 21.27], [-6.23, -4.97, 22.87], [-6.22, -6.87, 23.06], [-4.72, 2.43, 23.85], [-4.61, 0.57, 24.05], [-6.21, 4.84, 7.18], [-6.2, 3.09, 6.98], [-1.55, -2.47, 7.75], [-1.55, -4.37, 7.81], [-1.55, -0.02, 9.65], [-1.55, -1.91, 9.62], [-3.1, -2.48, 10.5], [-3.1, -4.39, 10.5], [-6.2, 4.96, 12.3], [-6.2, 3.07, 12.3], [-1.55, -2.49, 13.19], [-1.55, -4.39, 13.19], [-1.55, -0.01, 14.99], [-1.55, -1.91, 14.99], [-3.1, -2.49, 15.88], [-3.1, -4.39, 15.88], [-6.2, 4.96, 17.67], [-6.2, 3.07, 17.67], [-1.55, -2.49, 18.57], [-1.55, -4.39, 18.57], [-1.56, -0.0, 20.36], [-1.54, -1.9, 20.35], [-3.09, -2.51, 21.2], [-3.1, -4.4, 21.27], [-3.1, -9.89, 23.03], [-6.27, 3.08, 23.08], [-1.63, -2.66, 23.86], [-1.51, -4.49, 23.92], [-3.1, -5.11, 7.18], [-3.1, -6.86, 6.98], [-4.65, -7.44, 7.75], [-1.55, 0.6, 7.81], [-4.65, -4.99, 9.65], [-4.65, -6.88, 9.62], [-6.2, -7.45, 10.5], [-3.1, 0.59, 10.5], [-3.1, -4.98, 12.3], [-3.1, -6.88, 12.3], [-4.65, -7.47, 13.19], [-1.55, 0.58, 13.19], [-4.65, -4.98, 14.99], [-4.65, -6.88, 14.99], [-3.1, 2.48, 15.88], [-3.1, 0.58, 15.88], [-3.1, -4.98, 17.67], [-3.1, -6.88, 17.67], [-4.65, -7.47, 18.57], [-1.55, 0.58, 18.57], [-4.63, -4.99, 20.34], [-4.65, -6.88, 20.38], [-3.1, 2.45, 21.26], [-3.09, 0.56, 21.3], [-3.08, -5.04, 23.11], [-3.06, -6.92, 23.12], [-4.6, -7.5, 23.95], [-1.52, 0.54, 24.04], [-6.21, -0.13, 7.18], [-6.2, -1.88, 6.98], [-7.75, -2.47, 7.75], [-7.76, -4.37, 7.81], [-7.76, -0.02, 9.65], [-7.76, -1.91, 9.62], [-3.1, -7.45, 10.5], [-3.1, -9.36, 10.5], [-6.2, -0.01, 12.3], [-6.2, -1.91, 12.3], [-7.75, -2.49, 13.19], [-7.75, -4.39, 13.19], [-7.75, -0.01, 14.99], [-7.75, -1.91, 14.99], [-3.1, -7.47, 15.88], [-3.1, -9.36, 15.88], [-6.2, -0.01, 17.67], [-6.2, -1.91, 17.67], [-7.75, -2.49, 18.57], [-7.75, -4.39, 18.57], [-7.75, 0.0, 20.37], [-7.77, -1.89, 20.35], [-3.09, -7.46, 21.29], [-3.1, -9.36, 21.24], [-6.15, -0.02, 23.08], [-6.21, -1.91, 23.02], [-7.68, -2.46, 24.1], [-7.73, -4.37, 23.87], [-3.26, -7.62, 43.4], [-4.3, -2.09, 43.42], [-5.23, 0.59, 42.91], [-5.46, -7.75, 42.98], [-6.19, -1.34, 42.84], [-3.33, -3.8, 42.72], [-0.51, -0.1, 42.7], [-7.48, -3.12, 42.43], [-2.09, -5.49, 43.25], [-2.98, -0.08, 42.43], [-6.08, 2.44, 42.03], [-4.58, -4.84, 41.44], [-2.27, -2.58, 41.39], [-7.59, -6.25, 40.92], [-5.56, -6.77, 41.07], [-8.57, -4.4, 41.01], [-3.56, -7.56, 40.82], [-5.87, -1.28, 40.73], [-3.25, 1.02, 40.34], [-1.98, -6.09, 39.92], [-5.1, -3.35, 39.72], [-6.2, 1.65, 39.79], [-0.62, -0.52, 39.48], [-7.41, -3.54, 39.36], [-1.81, -2.41, 39.19], [-4.92, 0.07, 39.22], [-5.53, -6.31, 38.88], [-3.0, -4.34, 38.76], [-3.68, -1.56, 38.57], [-4.8, 3.47, 38.45], [-1.74, 1.19, 38.36], [-6.59, -0.99, 37.97], [-4.29, 1.35, 37.52], [-3.2, -7.29, 37.46], [-7.39, -3.0, 37.29], [-4.28, -5.48, 37.29], [-5.37, -3.67, 37.13], [-1.17, -2.37, 37.06], [-8.18, -5.0, 36.61], [-3.72, -2.18, 36.26], [-6.85, 0.47, 36.13], [-1.84, 0.5, 36.07], [-5.53, -6.59, 35.78], [-2.99, -4.67, 35.67], [-3.63, 1.45, 35.43], [-0.52, -1.04, 35.43], [-7.36, -2.38, 35.18], [-4.83, -0.45, 35.08], [-5.41, 2.41, 34.78], [-3.5, -7.52, 34.73], [-6.64, -4.87, 34.6], [-2.17, -2.05, 34.25], [-9.18, -4.67, 33.8], [-4.98, -3.38, 33.73], [-2.97, -4.05, 33.57], [-6.07, -1.56, 33.57], [-7.16, 0.25, 33.4], [-2.96, 1.55, 33.34], [-3.77, -6.05, 32.88], [-5.5, 1.74, 32.54], [-2.44, -0.58, 32.4], [-6.73, -5.53, 32.35], [-7.31, -2.67, 32.06], [-4.78, -0.75, 31.95], [-8.51, -4.58, 31.71], [-5.41, -7.06, 31.7], [-2.95, -3.44, 31.46], [-6.62, 3.47, 31.36], [-4.09, -8.59, 31.06], [-5.29, -3.6, 31.01], [-2.19, -5.95, 30.87], [-3.95, 1.81, 30.6], [-4.65, -5.66, 30.09], [-6.69, 0.58, 30.43], [-4.82, -0.13, 29.78], [-1.58, -2.74, 29.82], [-2.84, -0.98, 29.55], [-7.56, -4.41, 29.75], [-5.67, -2.03, 29.2], [-1.09, 0.8, 28.82], [-4.54, 3.37, 28.91], [-2.66, -7.03, 28.72], [-2.55, -4.04, 28.15], [-6.64, 3.02, 28.16], [-4.13, -5.72, 28.03], [-7.17, -3.01, 27.95], [-4.82, 0.3, 27.48], [-5.69, -7.38, 27.96], [-5.23, -3.98, 27.32], [-6.95, 0.47, 26.39], [-3.57, -2.03, 27.32], [-8.35, -4.66, 27.14], [-7.25, -2.01, 25.84], [-2.11, -0.12, 26.96], [-0.41, -0.74, 25.89], [-3.3, 1.36, 26.18], [-4.81, 2.91, 25.6], [-4.84, -6.98, 25.62], [-1.77, -2.42, 25.62], [-6.31, -5.15, 25.68]], "relaxed_positions_A": [[-3.1, -0.13, 7.18], [-3.1, -1.88, 6.98], [-4.65, -2.47, 7.75], [-4.65, -4.37, 7.81], [-4.65, -0.02, 9.65], [-4.65, -1.91, 9.62], [-6.2, -2.48, 10.5], [-6.2, -4.39, 10.5], [-3.1, -0.01, 12.3], [-3.1, -1.91, 12.3], [-4.65, -2.49, 13.19], [-4.65, -4.39, 13.19], [-4.65, -0.01, 14.99], [-4.65, -1.91, 14.99], [-6.2, -2.49, 15.88], [-6.2, -4.39, 15.88], [-3.1, -0.01, 17.67], [-3.1, -1.91, 17.67], [-4.65, -2.49, 18.57], [-4.65, -4.39, 18.57], [-4.64, 0.0, 20.38], [-4.65, -1.9, 20.36], [-6.24, -2.48, 21.21], [-6.21, -4.37, 21.15], [-3.07, -0.01, 23.14], [-3.11, -1.92, 23.02], [-4.67, -2.63, 23.58], [-4.71, -4.39, 23.85], [-6.21, -5.11, 7.18], [-6.2, -6.86, 6.98], [-4.65, 2.5, 7.75], [-4.65, 0.6, 7.81], [-7.76, -4.99, 9.65], [-4.65, 3.06, 9.62], [-6.2, 2.49, 10.5], [-6.2, 0.59, 10.5], [-6.2, -4.98, 12.3], [-6.2, -6.88, 12.3], [-4.65, 2.48, 13.19], [-4.65, 0.58, 13.19], [-7.75, -4.98, 14.99], [-4.65, 3.07, 14.99], [-6.2, 2.48, 15.88], [-6.2, 0.58, 15.88], [-6.2, -4.98, 17.67], [-6.2, -6.88, 17.67], [-4.65, 2.48, 18.57], [-4.65, 0.58, 18.57], [-7.78, -4.99, 20.33], [-4.66, 3.06, 20.37], [-6.21, 2.48, 21.27], [-6.19, 0.58, 21.27], [-6.24, -4.97, 22.88], [-6.23, -6.87, 23.06], [-4.73, 2.42, 23.86], [-4.61, 0.57, 24.04], [-6.21, 4.84, 7.18], [-6.2, 3.09, 6.98], [-1.55, -2.47, 7.75], [-1.55, -4.37, 7.81], [-1.55, -0.02, 9.65], [-1.55, -1.91, 9.62], [-3.1, -2.48, 10.5], [-3.1, -4.39, 10.5], [-6.2, 4.96, 12.3], [-6.2, 3.07, 12.3], [-1.55, -2.49, 13.19], [-1.55, -4.39, 13.19], [-1.55, -0.01, 14.99], [-1.55, -1.91, 14.99], [-3.1, -2.49, 15.88], [-3.1, -4.39, 15.88], [-6.2, 4.96, 17.67], [-6.2, 3.07, 17.67], [-1.55, -2.49, 18.57], [-1.55, -4.39, 18.57], [-1.56, -0.0, 20.37], [-1.55, -1.9, 20.35], [-3.09, -2.51, 21.21], [-3.1, -4.41, 21.28], [-3.1, -9.9, 23.05], [-6.28, 3.08, 23.08], [-1.63, -2.66, 23.88], [-1.51, -4.48, 23.94], [-3.1, -5.11, 7.18], [-3.1, -6.86, 6.98], [-4.65, -7.44, 7.75], [-1.55, 0.6, 7.81], [-4.65, -4.99, 9.65], [-4.65, -6.88, 9.62], [-6.2, -7.45, 10.5], [-3.1, 0.59, 10.5], [-3.1, -4.98, 12.3], [-3.1, -6.88, 12.3], [-4.65, -7.47, 13.19], [-1.55, 0.58, 13.19], [-4.65, -4.98, 14.99], [-4.65, -6.88, 14.99], [-3.1, 2.48, 15.88], [-3.1, 0.58, 15.88], [-3.1, -4.98, 17.67], [-3.1, -6.88, 17.67], [-4.65, -7.47, 18.57], [-1.55, 0.58, 18.57], [-4.63, -4.99, 20.35], [-4.65, -6.89, 20.38], [-3.1, 2.46, 21.26], [-3.09, 0.57, 21.3], [-3.08, -5.03, 23.13], [-3.06, -6.91, 23.13], [-4.61, -7.52, 23.95], [-1.52, 0.54, 24.04], [-6.21, -0.13, 7.18], [-6.2, -1.88, 6.98], [-7.75, -2.47, 7.75], [-7.76, -4.37, 7.81], [-7.76, -0.02, 9.65], [-7.76, -1.91, 9.62], [-3.1, -7.45, 10.5], [-3.1, -9.36, 10.5], [-6.2, -0.01, 12.3], [-6.2, -1.91, 12.3], [-7.75, -2.49, 13.19], [-7.75, -4.39, 13.19], [-7.75, -0.01, 14.99], [-7.75, -1.91, 14.99], [-3.1, -7.47, 15.88], [-3.1, -9.36, 15.88], [-6.2, -0.01, 17.67], [-6.2, -1.91, 17.67], [-7.75, -2.49, 18.57], [-7.75, -4.39, 18.57], [-7.75, 0.0, 20.38], [-7.77, -1.89, 20.35], [-3.09, -7.46, 21.3], [-3.11, -9.36, 21.24], [-6.15, -0.02, 23.1], [-6.22, -1.9, 23.02], [-7.68, -2.46, 24.13], [-7.73, -4.36, 23.88], [-3.25, -7.58, 43.43], [-4.29, -2.05, 43.44], [-5.22, 0.63, 42.93], [-5.45, -7.72, 43.01], [-6.18, -1.3, 42.86], [-3.32, -3.76, 42.75], [-0.5, -0.06, 42.72], [-7.47, -3.08, 42.45], [-2.08, -5.45, 43.27], [-2.97, -0.04, 42.45], [-6.07, 2.47, 42.06], [-4.56, -4.8, 41.46], [-2.26, -2.54, 41.42], [-7.58, -6.21, 40.94], [-5.55, -6.74, 41.1], [-8.56, -4.36, 41.03], [-3.54, -7.52, 40.84], [-5.86, -1.24, 40.75], [-3.24, 1.05, 40.36], [-1.97, -6.05, 39.95], [-5.09, -3.32, 39.74], [-6.19, 1.69, 39.81], [-0.61, -0.49, 39.5], [-7.4, -3.5, 39.39], [-1.8, -2.38, 39.21], [-4.91, 0.1, 39.24], [-5.52, -6.27, 38.9], [-2.99, -4.3, 38.78], [-3.66, -1.52, 38.59], [-4.79, 3.51, 38.47], [-1.73, 1.23, 38.39], [-6.58, -0.95, 38.0], [-4.28, 1.39, 37.54], [-3.18, -7.26, 37.48], [-7.38, -2.96, 37.31], [-4.27, -5.44, 37.31], [-5.36, -3.63, 37.15], [-1.16, -2.33, 37.08], [-8.17, -4.96, 36.63], [-3.71, -2.14, 36.28], [-6.84, 0.51, 36.15], [-1.83, 0.54, 36.09], [-5.51, -6.55, 35.8], [-2.98, -4.63, 35.7], [-3.61, 1.49, 35.45], [-0.51, -1.0, 35.45], [-7.35, -2.34, 35.2], [-4.82, -0.41, 35.1], [-5.4, 2.44, 34.8], [-3.49, -7.48, 34.75], [-6.63, -4.83, 34.62], [-2.16, -2.01, 34.27], [-9.17, -4.64, 33.82], [-4.97, -3.34, 33.76], [-2.96, -4.01, 33.59], [-6.06, -1.53, 33.59], [-7.15, 0.29, 33.43], [-2.95, 1.58, 33.36], [-3.75, -6.01, 32.91], [-5.49, 1.77, 32.56], [-2.42, -0.54, 32.43], [-6.71, -5.49, 32.37], [-7.3, -2.64, 32.08], [-4.77, -0.71, 31.97], [-8.5, -4.54, 31.73], [-5.4, -7.03, 31.73], [-2.93, -3.4, 31.48], [-6.6, 3.5, 31.38], [-4.08, -8.55, 31.08], [-5.28, -3.56, 31.03], [-2.17, -5.92, 30.9], [-3.91, 1.82, 30.6], [-4.67, -5.65, 30.12], [-6.68, 0.62, 30.43], [-4.82, -0.11, 29.83], [-1.58, -2.7, 29.85], [-2.84, -0.97, 29.57], [-7.59, -4.37, 29.76], [-5.68, -1.99, 29.21], [-1.1, 0.84, 28.86], [-4.55, 3.39, 28.94], [-2.66, -6.99, 28.71], [-2.57, -4.01, 28.21], [-6.66, 3.03, 28.15], [-4.14, -5.68, 28.11], [-7.18, -3.0, 27.98], [-4.83, 0.35, 27.52], [-5.7, -7.31, 27.95], [-5.26, -3.98, 27.35], [-6.97, 0.5, 26.48], [-3.6, -1.99, 27.38], [-8.33, -4.65, 27.15], [-7.22, -2.0, 25.86], [-2.12, -0.09, 26.97], [-0.42, -0.76, 25.97], [-3.31, 1.39, 26.22], [-4.83, 2.9, 25.61], [-4.87, -7.0, 25.6], [-1.78, -2.41, 25.64], [-6.31, -5.16, 25.7]], "largest_force_eV_per_A": 0.055}, "notes_on_the_results": {"warnings": ["LaLuO₃'s bare levels, and so the dipole, are those of its partly filled plane, and may be far from a real surface's. So may the line-up, where the crystals hardly bond.", "The joined cell has rearranged, moving an atom of O in LaLuO₃ by 2.1 Å, and another search could end elsewhere."]}, "run_times": ["structure search with the learned potential PET-MAD and D3 (240 atoms): 566 s on 16 vCPUs (Intel Xeon).", "r²SCAN+rVV10 potentials and edges of a bulk crystal in our DFT code (4 atoms): 4 s on 16 vCPUs (AMD EPYC).", "HSE06 band edges of a bulk crystal in our DFT code (4 atoms): 8 s on 16 vCPUs (Intel Xeon).", "r²SCAN+rVV10 potentials and edges of a bulk crystal in our DFT code (20 atoms): 13 s on 16 vCPUs (AMD EPYC).", "HSE06 band edges of a bulk crystal in our DFT code (20 atoms): 108 s on 60 vCPUs (AMD EPYC).", "r²SCAN+rVV10 relaxation of a slab in our DFT code, 4 runs (100 to 240 atoms): 350 to 2,387 s each on 16 vCPUs (AMD EPYC).", "r²SCAN+rVV10 single point of a slab in our DFT code, 4 runs (100 to 240 atoms): 141 to 1,416 s each on 16 vCPUs (AMD EPYC).", "r²SCAN+rVV10 relaxation of a slab in our DFT code (140 atoms): 85 s on 16 vCPUs (AMD EPYC).", "r²SCAN+rVV10 single point of a slab in our DFT code (140 atoms): 54 s on 16 vCPUs (AMD EPYC)."]}